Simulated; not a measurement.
{"series": "The ideal strength of B20 crystals in shear on (0 0 1) along [1 1 0]", "what_changes": "the crystal", "about": "These values are gathered from the members' own records, and the series may have further members that aren't given here. A pair of members is compared in the methods that have both. The methods disagree on it if two put it in opposite orders, each by more than any stated margin, and it's otherwise too close to tell if one is within that margin. Signs are counted likewise. A percentage is null where the mean size is within the margin. Agreement between methods doesn't show that they're right.", "quantities": [{"quantity": "the peak stress, in GPa", "methods_and_checks": ["The ideal strength is the first peak of the true stress against the engineering strain, along a path that keeps the cell's periodicity and the symmetry that the load leaves. It is an upper bound for a crystal with no defects, and real ones usually fail far below it. Each functional followed its own path in VASP 6.6.1 (a patched build). On the cases calculated so far, the main method missed its check against published measurements, most of them taken from abstracts or at second hand: a crystal's lowest limit in shear differed from the stress at an indenter's first pop-in by 38% (1.9 GPa) at the median of 22 crystals, and was the higher in 12, and the order was right in 83% of the pairs whose measurements differ by over 30%."], "members": [{"member": "B20 CoSi", "r2SCAN": 23.4, "PBEsol": 22.3, "RPBE": 19.8}, {"member": "B20 RhSi", "r2SCAN": 15.7, "PBEsol": 16.1, "RPBE": 13.2}], "agreement": {"margin": 0.2, "all methods": {"on_each_member's_sign": {"agree": 2, "disagree": 0}, "on_each_pair's_order": {"agree": 1, "disagree": 0}}, "PBEsol against r2SCAN": {"on_each_member's_sign": {"agree": 2, "disagree": 0}, "on_each_pair's_order": {"agree": 1, "disagree": 0}, "mean_difference": -0.35, "mean_absolute_difference_as_percent_of_the_mean_size": 3.8, "mean_absolute_difference_in_changes_between_members_as_percent_of_their_mean_size": 19.5}, "RPBE against r2SCAN": {"on_each_member's_sign": {"agree": 2, "disagree": 0}, "on_each_pair's_order": {"agree": 1, "disagree": 0}, "mean_difference": -3.05, "mean_absolute_difference_as_percent_of_the_mean_size": 15.6, "mean_absolute_difference_in_changes_between_members_as_percent_of_their_mean_size": 14.3}}}, {"quantity": "the strain at the peak, in per cent", "methods_and_checks": ["The ideal strength is the first peak of the true stress against the engineering strain, along a path that keeps the cell's periodicity and the symmetry that the load leaves. It is an upper bound for a crystal with no defects, and real ones usually fail far below it. Each functional followed its own path in VASP 6.6.1 (a patched build). On the cases calculated so far, the main method missed its check against published measurements, most of them taken from abstracts or at second hand: a crystal's lowest limit in shear differed from the stress at an indenter's first pop-in by 38% (1.9 GPa) at the median of 22 crystals, and was the higher in 12, and the order was right in 83% of the pairs whose measurements differ by over 30%."], "members": [{"member": "B20 CoSi", "r2SCAN": 24.5, "PBEsol": 23.6, "RPBE": 24.5}, {"member": "B20 RhSi", "r2SCAN": 21.0, "PBEsol": 21.0, "RPBE": 19.2}], "agreement": {"margin": 2.0, "all methods": {"on_each_member's_sign": {"agree": 2, "disagree": 0}, "on_each_pair's_order": {"agree": 1, "disagree": 0}}, "PBEsol against r2SCAN": {"on_each_member's_sign": {"agree": 2, "disagree": 0}, "on_each_pair's_order": {"agree": 1, "disagree": 0}, "mean_difference": -0.45, "mean_absolute_difference_as_percent_of_the_mean_size": 2.0, "mean_absolute_difference_in_changes_between_members_as_percent_of_their_mean_size": 25.7}, "RPBE against r2SCAN": {"on_each_member's_sign": {"agree": 2, "disagree": 0}, "on_each_pair's_order": {"agree": 1, "disagree": 0}, "mean_difference": -0.9, "mean_absolute_difference_as_percent_of_the_mean_size": 4.0, "mean_absolute_difference_in_changes_between_members_as_percent_of_their_mean_size": 51.4}}}]}